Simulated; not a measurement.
{"formula": "RaGa2SiS6", "space_group": "P1", "property": "orbital make-up of the electronic states", "method": {"name": "r²SCAN, with Löwdin's projections of the states", "program": "our DFT code", "known_error": "In our tests on 61 crystals, our DFT code and VASP agreed within 0.05 eV on a centre and 1 point on a share nine times in ten, but another choice of orbitals often changes a share by 10 to 60% of itself, and typically moves a centre by 0.1 eV, or by 0.3 for an early metal's d and 0.7 for a metal's p."}, "notes": ["Our DFT code projects the states on free atoms' orbitals, made orthogonal by Löwdin's method, and our own script averages over energy, so counts and shares are approximate.", "A shell's centre is the mean energy of the middle 80% of its filled states, over all its element's atoms, and its marks are the means around their 10% and 90% points. Its count includes its share of the bonds, so a formally empty shell has one too.", "Energies are from the valence-band top, and states are counted down to −17 eV. A shell may have gaps between its marks, so its centre is a mean and needn't be a level. Weight in a distant band can pull a mark far out, and the centre too.", "The shares of the highest filled and the lowest empty state are means over any states that are degenerate with them. Those within 0.3 eV can differ, since a flatter band nearby can outweigh that state.", "The rest of the states lies in shells that aren't named, such as most elements' outer s, or in no orbital, as between the atoms. Most metals' empty p shells aren't projected on, so their neighbours' counts and shares take in part of that weight.", "The empty d shell of Ra is projected on for the shares, and not for the counts.", "The d shell of Ra is wide enough to take in part of the neighbours' states, so its weight in the filled states can be too high.", "The values leave out spin–orbit coupling.", "The remaining notes are on the crystal's structure and ground state.", "Nearly all the compounds of Ra from which the hull is built are copies of like elements' compounds, so a missing competing phase is likelier than usual.", "The gap in r²SCAN is typically 20 to 30% too narrow, by our tests."], "structure": {"cell": {"a": 6.228, "b": 6.292, "c": 6.444, "alpha": 99.58, "beta": 103.38, "gamma": 98.5}, "sites": [["Ra", "1a", 0, 0, 0], ["Ga", "1a", 0.5281, 0.3821, 0.8144], ["Ga", "1a", 0.7871, 0.5234, 0.4082], ["Si", "1a", 0.3712, 0.8065, 0.5467], ["S", "1a", 0.113, 0.5873, 0.2927], ["S", "1a", 0.2489, 0.1081, 0.575], ["S", "1a", 0.4212, 0.7179, 0.856], ["S", "1a", 0.5669, 0.2576, 0.1287], ["S", "1a", 0.6758, 0.8557, 0.4517], ["S", "1a", 0.8633, 0.4341, 0.7385]], "relaxed_in": "r²SCAN", "starting_structure": "a guess, made by putting other elements into another crystal's structure, with its cell estimated from like compounds, by learned potentials and a fit to DFT's volumes"}, "values": {"filled_shells": {"Ga 4s": {"electrons_per_atom": 1.0, "centre_eV": -7.25, "lower_mark_eV": -13.0, "upper_mark_eV": -3.8}, "Ga 4p": {"electrons_per_atom": 1.7, "centre_eV": null, "lower_mark_eV": null, "upper_mark_eV": -1.4}, "Si 3p": {"electrons_per_atom": 2.2, "centre_eV": null, "lower_mark_eV": null, "upper_mark_eV": -2.5}, "S 3p": {"electrons_per_atom": 4.7, "centre_eV": -1.96, "lower_mark_eV": -5.1, "upper_mark_eV": -0.4}}, "shares_within_0.3_eV_of_the_valence_band_top_percent": {"S 3p": 93, "Ra 6d": 2, "Ga 4p": 1, "the rest": 3}, "shares_within_0.3_eV_of_the_conduction_band_bottom_percent": {"Ra 6d": 23, "Ga 4p": 17, "S 3p": 15, "Ga 4s": 13, "Si 3p": 10, "the rest": 23}, "shares_of_the_highest_filled_state_percent": {"S 3p": 94, "Ra 6d": 3, "Ga 4p": 1, "the rest": 2}, "shares_of_the_lowest_empty_state_percent": {"Ra 6d": 27, "Ga 4p": 22, "S 3p": 10, "Si 3p": 10, "Ga 4s": 7, "the rest": 24}}, "ground_state": {"method": "r²SCAN", "program": "our DFT code", "energy_above_hull_meV_per_atom": 0, "magnetic_order": "none"}, "notes_on_the_results": {"notes": ["Part of Ga 4p lies far down, among the s bands, which pull its lower mark down to −12.6 eV, and can pull its centre too, which comes out at −5.77 eV, so neither is given as a value.", "Part of Si 3p lies far down, among the s bands, which pull its lower mark down to −12.5 eV, and can pull its centre too, which comes out at −6.46 eV, so neither is given as a value."]}, "run_times": {"this_property": ["Our DFT code, r²SCAN single point with density of states, 2 runs (10 atoms, 80 k-points, 810-point k-mesh for the density of states): 37 to 85 s each on 16 vCPUs.", "Of these, the runs added for the analysis of the shells (methods run: r²SCAN) used 9.9 vCPU-minutes.", "Of these, the runs added for the analysis of the band edges (methods run: r²SCAN) used 23 vCPU-minutes.", "A calculation may also rest on runs that weren't added for it."]}}